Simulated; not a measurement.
{"formula": "BaAsF5", "space_group": "P-1", "property": "orbital make-up of the electronic states", "method": {"name": "r²SCAN, with Löwdin's projections of the states", "program": "our DFT code", "known_error": "In our tests on 61 crystals, our DFT code and VASP agreed within 0.05 eV on a centre and 1 point on a share nine times in ten, but another choice of orbitals often changes a share by 10 to 60% of itself, and typically moves a centre by 0.1 eV, or by 0.3 for an early metal's d and 0.7 for a metal's p."}, "notes": ["Our DFT code projects the states on free atoms' orbitals, made orthogonal by Löwdin's method, and our own script averages over energy, so counts and shares are approximate.", "A shell's centre is the mean energy of the middle 80% of its filled states, over all its element's atoms, and its marks are the means around their 10% and 90% points. Its count includes its share of the bonds, so a formally empty shell has one too.", "What a shell has below the lowest energy that is counted, as in the 2s bands of N, O and F, is left out, so its count can be short.", "Energies are from the valence-band top, and states are counted down to −12 eV, or −17 for Ba 5p and As 4s. A shell may have gaps between its marks, so its centre is a mean and needn't be a level. Weight in a distant band can pull a mark far out, and the centre too.", "The shares of the highest filled and the lowest empty state are means over any states that are degenerate with them. Those within 0.3 eV can differ, since a flatter band nearby can outweigh that state.", "The rest of the states lies in shells that aren't named, such as most elements' outer s, or in no orbital, as between the atoms. Most metals' empty p shells aren't projected on, so their neighbours' counts and shares take in part of that weight.", "The empty d shell of Ba is projected on for the shares, and not for the counts.", "The d shell of Ba is wide enough to take in part of the neighbours' states, so its weight in the filled states can be too high.", "These states are calculated without spin–orbit coupling, which would split Ba 5p.", "The remaining notes are on the crystal's structure and ground state.", "The gap of a halide in r²SCAN is typically 25 to 35% too narrow, by our tests."], "values": {"filled_shells": {"Ba 5p": {"electrons_per_atom": 6.0, "centre_eV": -9.35, "lower_mark_eV": -9.6, "upper_mark_eV": -8.2}, "As 4s": {"electrons_per_atom": 1.6, "centre_eV": -6.19, "lower_mark_eV": -9.7, "upper_mark_eV": -0.1}, "As 4p": {"electrons_per_atom": 1.3, "centre_eV": -4.07, "lower_mark_eV": -5.4, "upper_mark_eV": -0.2}, "F 2p": {"electrons_per_atom": 5.7, "centre_eV": -2.76, "lower_mark_eV": -5.6, "upper_mark_eV": -1.2}}, "shares_within_0.3_eV_of_the_valence_band_top_percent": {"F 2p": 61, "As 4s": 24, "As 4p": 12, "Ba 5d": 1, "the rest": 2}, "shares_within_0.3_eV_of_the_conduction_band_bottom_percent": {"As 4p": 65, "F 2p": 17, "Ba 5d": 6, "the rest": 11}, "shares_of_the_highest_filled_state_percent": {"F 2p": 59, "As 4s": 25, "As 4p": 12, "Ba 5d": 1, "the rest": 2}, "shares_of_the_lowest_empty_state_percent": {"As 4p": 63, "F 2p": 16, "Ba 5d": 5, "the rest": 15}}, "structure": {"cell": {"a": 4.587, "b": 6.044, "c": 8.267, "alpha": 91.64, "beta": 103.64, "gamma": 90.13}, "sites": [["Ba", "2i", 0.1918, 0.2631, 0.3563], ["As", "2i", 0.323, 0.2186, 0.8441], ["F", "2i", 0.0596, 0.7401, 0.2565], ["F", "2i", 0.221, 0.956, 0.912], ["F", "2i", 0.2481, 0.3443, 0.0348], ["F", "2i", 0.3043, 0.5229, 0.6239], ["F", "2i", 0.3115, 0.0141, 0.6251]], "relaxed_in": "r²SCAN", "starting_structure": "a guess, made by putting other elements into another crystal's structure, and relaxing or resizing it with learned potentials"}, "ground_state": {"method": "r²SCAN", "program": "our DFT code", "energy_above_hull_meV_per_atom": 0, "magnetic_order": "none"}, "notes_on_the_results": {"notes": ["The highest energy at which Ba 5p holds most of the states is −9.06 eV, with no empty range between that and the next filled states."]}, "run_times": {"this_property": ["Our DFT code, r²SCAN single point with density of states, 2 runs (14 atoms, 72 k-points, 819-point k-mesh for the density of states): 32 to 41 s each on 16 vCPUs (AMD EPYC).", "Of these, the runs added for the analysis of the shells (methods run: r²SCAN) used 11 vCPU-minutes.", "Of these, the runs added for the analysis of the band edges (methods run: r²SCAN) used 8.5 vCPU-minutes.", "A calculation may also rest on runs that weren't added for it."]}}